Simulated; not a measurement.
{"material": "Ia-3 Mg₃P₂(110) on P31c Ge₃N₄(10-10)", "family": "junctions of semiconductors and insulators", "design": {"substrate": "Ge3N4", "film": "Mg3P2", "fit": 1}, "method": "One abrupt interface between two stoichiometric slabs in vacuum, at 0 K, with the film strained to the substrate. Indices are on the axes of each space group's standard setting. Each crystal was relaxed beforehand in r²SCAN+rVV10 in VASP. The learned potential PET-MAD ranked its faces and endings, and with D3 chose the arrangement, and but for magnetic metals and some other magnets set the film's thinning and inner displacements and each slab's far face, which DFT holds as they are. r²SCAN+rVV10 in our DFT code (PAW, 480 eV, dipole correction) relaxed up to 6 Å on each side of the interface, and the same atoms of each slab alone, for up to three pairs of endings. The values are those of the pair with the highest work of separation less the cost of its two cuts, which is the potential's less what the bare slabs gain in DFT. Band edges are those of the unstrained bulk crystals in HSE06, plus any spin–orbit shift from r²SCAN in VASP, lined up by the atoms' potentials in each slab's middle, and followed to the interface along any field there.", "check_against_measurements": {"summary": "The valence offsets were compared with published measurements on 103 pairs, whatever face was measured, and the conduction offsets on 40, many of them derived from measured gaps. They were 0.91 and 0.93 eV off (root mean square). Half of the valence offsets were within 0.38 eV, but 19 missed by over 1 eV, and the worst by 3.9 eV. Sorted afterwards, those with a face that is said to be made neutral by a partly filled plane, or with a warning of a field, did no better than predicting no change, and those with a gap of over 6 eV were about 1.2 eV off. The work and the dipole are unchecked. About a fifth of the library was added after this comparison: most of its magnets, ordered alloys and semimetals, every crystal of over 24 atoms, and those with Pr, Nd or a noble gas.", "properties": {"valence offset": {"bar": "missed, with a mean error in a change of 0.92 eV, against a bar of 0.35 and 1.76 for predicting no change", "least_change_taken_as_resolved": "0.95 eV"}, "conduction offset": {"bar": "missed, with a mean error in a change of 0.70 eV, against a bar of 0.35 and 1.42 for predicting no change", "least_change_taken_as_resolved": "0.95 eV"}}}, "warnings": ["Only those faces of Ge₃N₄ that have small cells were tried, so it may have one of lower energy.", "Only those faces of Mg₃P₂ that have small cells were tried, so it may have one of lower energy.", "Nothing tests how far the two crystals would react in time, or whether this interface could be grown. Other faces, endings or oxygen contents can give very different values."], "caution": "Some of these results are doubtful; see the notes after them.", "substrate": {"formula": "Ge3N4", "space_group": "P31c", "lattice_lengths_A": [8.207, 8.207, 5.936], "face": "(10-10)", "cells_in_the_ending": 1, "outer_planes_before_relaxing": "Ge, GeN at 0.7 Å, N₄ at 1.3 Å, Ge at 1.8 Å (the cut goes through a plane of Ge₂, and leaves it partly filled, with Ge)", "on_the_relaxed_bare_face": "each element's outermost atom lies at a depth of 0.0 Å for Ge and 0.1 Å for N", "hse06_gap_eV": 3.82, "r2scan_rvv10_gap_without_spin_orbit_coupling_eV": 2.77, "spin_orbit_coupling_included": true, "bare_ionisation_energy_eV": 6.61, "bare_electron_affinity_eV": 2.79}, "film": {"formula": "Mg3P2", "space_group": "Ia-3", "lattice_lengths_A": [11.969, 11.969, 11.969], "face": "(110)", "cells_in_the_ending": 1, "outer_planes_before_relaxing": "Mg₃P₃, Mg₃P at 0.5 Å, Mg₄P₃ at 2.3 Å, Mg₂P at 2.5 Å", "on_the_relaxed_bare_face": "each element's outermost atom lies at a depth of 0.0 Å for P and 0.2 Å for Mg", "note": "The lattice lengths are the unstrained crystal's, and the bare levels the strained film's.", "hse06_gap_eV": 2.23, "r2scan_rvv10_gap_without_spin_orbit_coupling_eV": 1.91, "spin_orbit_coupling_included": false, "bare_ionisation_energy_eV": 5.37, "bare_electron_affinity_eV": 3.13}, "fit": "1 cell of Mg₃P₂(110) on 2 of Ge₃N₄(10-10), with [1-1-1] along [1-213], in 97.4 Å² and 268 atoms; the film is strained by −0.8% and −3.0% in the plane and +1.1% along its normal", "values": {"valence_offset_eV": 1.19, "conduction_offset_eV": -0.4, "work_of_separation_J_per_m2": 1.83, "shortest_distance_across_A": 1.72, "interface_dipole_eV": -0.05, "alignment": "straddling (type I), with the lower conduction edge in Mg₃P₂ and the higher valence edge in Mg₃P₂"}, "standard_errors": {}, "definitions": {"valence_offset_eV": "The film's valence edge less the substrate's.", "conduction_offset_eV": "The film's conduction edge less the substrate's.", "work_of_separation_J_per_m2": "The energy to part the interface into two relaxed slabs, with the film still strained.", "shortest_distance_across_A": "The shortest distance between an atom of the substrate and one of the film.", "interface_dipole_eV": "How far joining raises the film's levels against the substrate's, from where a common vacuum level puts them."}, "search": ["the learned potential PET-MAD, with D3's dispersion, relaxed 64 placings of 2 pairs of endings, and has a work of separation of 1.92 J/m² for this one", "Ge₃N₄ ends, before relaxing and in one cell of its face, in Ge, GeN at 0.7 Å, N₄ at 1.3 Å, Ge at 1.8 Å (the cut goes through a plane of Ge₂, and leaves it partly filled, with Ge)", "Mg₃P₂ ends, before relaxing and in one cell of its face, in Mg₃P₃, Mg₃P at 0.5 Å, Mg₄P₃ at 2.3 Å, Mg₂P at 2.5 Å"], "other_endings": ["in the same DFT with Mg₃P₂ ending in Mg₄P₃, Mg₂P at 0.4 Å, Mg₃P₃ at 2.2 Å, Mg₃P at 2.5 Å, which ranks 0.14 J/m² behind: valence offset +0.36 eV, conduction offset −1.23 eV, dipole −0.79 eV and work of separation 1.69 J/m², with a bare ionisation energy of 5.46 eV for Mg₃P₂ and P–N nearest across (its joined cell's furthest atom, of Mg, moved 2.17 Å; less sure, for a field in a slab, next to no gap in the joined cell, states deep in a bare slab's gap, a rearranged joined cell and the start of a reaction or of mixing)"], "bonding": "shortest distance across 1.72 Å (P–N, the film's atom first); contacts within 1.17 times their covalent radii and 0.7 Å of both atoms' shortest: P–N 1.0 per nm² at 1.72 Å, Mg–N 7.2 per nm² at 1.98–2.47 Å, P–Ge 2.1 per nm² at 2.29–2.30 Å, Mg–Ge 2.1 per nm² at 2.57–2.92 Å", "structure": {"cell_A": [[5.936, 8.207, 0.0], [-5.936, 8.207, 0.0], [0.0, 0.0, 56.0]], "symbols": "Ge Ge N N N N N Ge Ge Ge Ge N N N N N N Ge Ge Ge Ge N N N N N Ge Ge Ge Ge N N N N N Ge Ge Ge Ge N N N N N N Ge Ge Ge Ge N N N N N Ge Ge Ge Ge N N N N N Ge Ge Ge Ge N N N N N N Ge Ge Ge Ge N N N N N Ge Ge Ge Ge N N N N N Ge Ge Ge Ge N N N N N N Ge Ge Ge Ge N N N N N Ge Ge Ge Ge N N N N N Ge Ge Ge Ge N N N N N N Ge Ge Ge Ge N N N N N Ge Ge Ge Ge N N N N N Ge Ge Ge Ge N N N N N N Ge Ge Ge Ge N N N N N Ge Ge P Mg Mg Mg P P Mg Mg Mg P Mg Mg P Mg P P Mg P Mg Mg P Mg Mg Mg P P Mg Mg Mg P Mg Mg P Mg P P Mg P Mg Mg P Mg Mg Mg P P Mg Mg Mg P Mg Mg P Mg P P Mg P Mg Mg P Mg Mg Mg P P Mg Mg Mg P Mg Mg P Mg P P Mg P Mg Mg P Mg Mg Mg P P Mg Mg Mg P Mg Mg P Mg P P Mg P Mg Mg", "substrate_atoms": 168, "positions_from_the_learned_potential_A": [[-0.08, 9.01, 6.97], [-3.19, 10.67, 7.67], [-4.22, 9.27, 7.12], [-1.42, 9.94, 7.6], [2.25, 4.08, 7.33], [0.11, 7.28, 7.55], [3.15, 6.63, 7.94], [1.81, 7.74, 8.21], [4.75, 6.83, 8.78], [-1.25, 9.91, 9.52], [2.81, 4.95, 8.79], [-1.34, 13.37, 9.5], [-2.87, 10.74, 9.62], [1.7, 8.21, 9.99], [4.73, 8.18, 10.02], [0.21, 2.6, 10.02], [1.56, 5.28, 10.17], [-0.03, 12.58, 10.5], [-4.21, 9.93, 10.57], [1.75, 6.82, 11.15], [4.73, 7.85, 11.8], [0.26, 6.89, 12.21], [3.23, 6.92, 12.23], [-0.37, 12.31, 12.33], [-4.32, 9.98, 12.4], [-1.35, 9.43, 12.72], [-0.0, 10.64, 13.01], [-0.0, 13.73, 13.43], [-2.97, 9.63, 13.59], [2.97, 6.54, 14.02], [1.62, 5.33, 14.31], [-1.35, 14.09, 14.62], [2.6, 8.21, 14.7], [0.26, 2.81, 14.79], [-2.71, 10.99, 14.81], [1.76, 3.77, 15.27], [-1.21, 10.92, 15.87], [-1.21, 14.04, 16.46], [-2.97, 8.45, 16.48], [-1.35, 9.31, 16.75], [3.23, 6.72, 17.05], [1.77, 4.1, 17.07], [-1.2, 12.31, 17.07], [0.26, 6.72, 17.08], [-4.32, 9.31, 17.38], [-0.0, 8.45, 17.65], [1.76, 5.83, 17.68], [1.76, 2.71, 18.26], [-1.21, 11.97, 18.87], [0.26, 2.78, 19.32], [-2.71, 11.02, 19.34], [-0.37, 8.21, 19.44], [1.62, 5.88, 19.51], [-1.35, 13.54, 19.83], [-0.0, 14.75, 20.12], [-0.0, 9.63, 20.54], [2.97, 5.53, 20.7], [-2.97, 10.64, 21.12], [-4.32, 9.43, 21.41], [-1.35, 9.98, 21.73], [2.6, 4.1, 21.8], [0.26, 6.92, 21.9], [3.23, 6.89, 21.92], [1.76, 7.86, 22.37], [4.73, 6.83, 22.99], [-1.2, 9.98, 23.56], [2.97, 4.37, 23.61], [-1.36, 13.45, 23.91], [-2.72, 10.83, 24.13], [-4.14, 8.21, 24.15], [-1.16, 8.23, 24.13], [0.29, 2.65, 24.05], [1.62, 5.19, 24.59], [0.0, 12.59, 24.87], [-4.21, 9.95, 24.73], [1.79, 6.82, 25.43], [4.81, 7.86, 25.96], [0.26, 6.94, 26.58], [3.15, 7.25, 26.56], [-0.4, 12.28, 26.6], [-4.38, 9.95, 26.55], [-1.45, 9.48, 26.83], [-0.09, 10.66, 27.28], [-3.1, 8.98, 27.59], [-0.08, 0.8, 6.97], [2.75, 10.67, 7.67], [1.71, 9.27, 7.12], [4.51, 9.94, 7.6], [2.25, 12.29, 7.33], [0.11, 15.49, 7.55], [-2.79, 6.63, 7.94], [-4.12, 7.74, 8.21], [-1.19, 6.83, 8.78], [4.68, 9.91, 9.52], [-3.12, 4.95, 8.79], [-1.34, 5.16, 9.5], [3.07, 10.74, 9.62], [-4.24, 8.21, 9.99], [-1.21, 8.18, 10.02], [0.21, 10.81, 10.02], [1.56, 13.49, 10.17], [-0.03, 4.37, 10.5], [1.73, 9.93, 10.57], [-4.18, 6.82, 11.15], [-1.2, 7.85, 11.8], [0.26, 15.09, 12.21], [-2.71, 6.92, 12.23], [-0.37, 4.1, 12.33], [1.62, 9.98, 12.4], [4.58, 9.43, 12.72], [-0.0, 2.44, 13.01], [-0.0, 5.53, 13.43], [2.97, 9.63, 13.59], [-2.97, 6.54, 14.02], [1.62, 13.54, 14.31], [-1.35, 5.88, 14.62], [-3.34, 8.21, 14.7], [0.26, 11.02, 14.79], [3.23, 10.99, 14.81], [1.76, 11.97, 15.27], [-1.21, 2.71, 15.87], [-1.21, 5.83, 16.46], [2.97, 8.45, 16.48], [4.58, 9.31, 16.75], [-2.71, 6.72, 17.05], [1.77, 12.31, 17.07], [-1.2, 4.1, 17.07], [0.26, 14.92, 17.08], [1.62, 9.31, 17.38], [-0.0, 0.25, 17.65], [-4.17, 5.83, 17.68], [1.76, 10.92, 18.26], [-1.21, 3.77, 18.87], [0.26, 10.99, 19.32], [3.23, 11.02, 19.34], [5.56, 8.21, 19.44], [1.62, 14.09, 19.51], [-1.35, 5.33, 19.83], [-0.0, 6.54, 20.12], [-0.0, 1.42, 20.54], [-2.97, 5.53, 20.7], [2.97, 10.64, 21.12], [1.62, 9.43, 21.41], [4.58, 9.98, 21.73], [2.6, 12.31, 21.8], [0.26, 15.12, 21.9], [-2.71, 6.89, 21.92], [-4.17, 7.87, 22.37], [-1.21, 6.82, 22.97], [-1.21, 1.75, 23.55], [-2.97, 4.35, 23.6], [-1.36, 5.24, 23.91], [3.21, 10.81, 24.14], [1.72, 8.18, 24.16], [4.74, 8.24, 24.15], [0.26, 10.9, 24.09], [1.66, 13.41, 24.57], [-0.02, 4.31, 24.81], [1.7, 9.94, 24.71], [-4.17, 6.85, 25.4], [-1.17, 7.97, 25.91], [0.27, 15.07, 26.38], [-2.72, 7.12, 26.57], [-0.58, 4.0, 26.49], [1.49, 9.92, 26.53], [4.6, 9.31, 27.11], [-0.04, 2.46, 27.25], [2.71, 8.9, 27.46], [-3.23, 8.84, 49.03], [3.83, 7.11, 48.64], [-1.36, 2.87, 48.67], [-4.4, 6.74, 48.62], [-2.66, 4.98, 48.74], [3.03, 4.88, 48.8], [1.62, 11.47, 48.21], [-1.52, 7.24, 48.32], [-2.05, 10.85, 48.47], [2.83, 9.31, 48.55], [1.43, 4.89, 46.93], [-4.41, 9.17, 46.83], [-0.17, 15.35, 46.84], [1.18, 8.87, 46.64], [-0.2, 11.0, 46.6], [-0.1, 2.9, 46.52], [-1.46, 13.21, 46.63], [-0.13, 6.82, 46.31], [-1.75, 4.82, 46.31], [4.26, 9.15, 46.3], [2.86, 4.76, 44.64], [1.42, 11.28, 44.58], [-4.9, 6.9, 44.59], [-1.7, 10.81, 44.51], [-3.42, 9.02, 44.43], [2.59, 9.04, 44.43], [-1.68, 7.27, 44.31], [1.11, 2.98, 44.27], [1.48, 6.77, 44.27], [-3.12, 5.1, 44.22], [4.26, 8.97, 42.58], [-1.79, 13.27, 42.53], [-0.17, 11.26, 42.52], [-1.4, 4.79, 42.34], [-0.13, 15.18, 42.3], [-0.14, 6.98, 42.3], [1.13, 9.17, 42.26], [-0.1, 2.7, 42.08], [-4.42, 8.89, 42.08], [1.4, 13.2, 42.02], [2.82, 8.85, 40.38], [-1.72, 7.18, 40.3], [-1.34, 11.0, 40.3], [1.4, 6.7, 40.26], [3.14, 4.92, 40.16], [-2.85, 4.92, 40.16], [1.41, 3.15, 40.06], [4.59, 7.04, 40.03], [-1.72, 2.66, 40.02], [-3.11, 9.2, 39.95], [1.4, 13.07, 38.31], [1.52, 9.17, 38.25], [-0.1, 7.15, 38.24], [-4.81, 8.89, 38.07], [-0.14, 2.87, 38.02], [-0.13, 11.08, 38.03], [-1.4, 5.06, 37.98], [-0.17, 15.01, 37.81], [-1.79, 12.99, 37.8], [-1.67, 9.09, 37.75], [-3.1, 4.75, 36.1], [1.45, 3.09, 36.03], [1.07, 6.91, 36.02], [-1.68, 2.6, 35.99], [2.53, 9.03, 35.89], [-3.35, 9.03, 35.89], [4.26, 7.25, 35.78], [1.07, 11.16, 35.75], [-4.49, 6.77, 35.75], [2.84, 5.1, 35.67], [-1.61, 9.06, 34.04], [-1.79, 5.07, 33.97], [-0.18, 3.04, 33.99], [-1.46, 12.97, 33.73], [-0.11, 7.03, 33.74], [-0.16, 15.16, 33.82], [-4.85, 9.15, 33.72], [-0.03, 10.97, 33.45], [1.59, 8.93, 33.5], [1.36, 4.98, 33.47], [-3.07, 8.85, 31.98], [4.25, 7.04, 31.69], [-1.23, 2.91, 31.63], [-4.5, 6.57, 31.89], [-2.66, 4.95, 31.6], [2.93, 4.93, 31.6], [1.55, 11.4, 31.38], [-1.42, 7.05, 31.54], [-1.82, 10.94, 31.31], [3.03, 9.21, 31.49], [1.58, 4.83, 29.51], [-4.3, 8.82, 29.85], [0.02, 15.12, 29.89], [1.33, 8.83, 29.69], [-0.07, 10.87, 29.55], [0.28, 2.72, 29.53], [-0.13, 13.77, 27.85], [0.45, 6.81, 28.36], [-1.45, 5.57, 27.3], [4.6, 8.91, 29.3]], "relaxed_positions_A": [[-0.08, 9.01, 6.97], [-3.19, 10.67, 7.67], [-4.22, 9.27, 7.12], [-1.42, 9.94, 7.6], [2.25, 4.08, 7.33], [0.11, 7.28, 7.55], [3.15, 6.63, 7.94], [1.81, 7.74, 8.21], [4.75, 6.83, 8.78], [-1.25, 9.91, 9.52], [2.81, 4.95, 8.79], [-1.34, 13.37, 9.5], [-2.87, 10.74, 9.62], [1.7, 8.21, 9.99], [4.73, 8.18, 10.02], [0.21, 2.6, 10.02], [1.56, 5.28, 10.17], [-0.03, 12.58, 10.5], [-4.21, 9.93, 10.57], [1.75, 6.82, 11.15], [4.73, 7.85, 11.8], [0.26, 6.89, 12.21], [3.23, 6.92, 12.23], [-0.37, 12.31, 12.33], [-4.32, 9.98, 12.4], [-1.35, 9.43, 12.72], [-0.0, 10.64, 13.01], [-0.0, 13.73, 13.43], [-2.97, 9.63, 13.59], [2.97, 6.54, 14.02], [1.62, 5.33, 14.31], [-1.35, 14.09, 14.62], [2.6, 8.21, 14.7], [0.26, 2.81, 14.79], [-2.71, 10.99, 14.81], [1.76, 3.77, 15.27], [-1.21, 10.92, 15.87], [-1.21, 14.04, 16.46], [-2.97, 8.45, 16.48], [-1.35, 9.31, 16.75], [3.23, 6.72, 17.05], [1.77, 4.1, 17.07], [-1.2, 12.31, 17.07], [0.26, 6.72, 17.08], [-4.32, 9.31, 17.38], [-0.0, 8.45, 17.65], [1.76, 5.83, 17.68], [1.76, 2.71, 18.26], [-1.21, 11.97, 18.87], [0.26, 2.78, 19.32], [-2.71, 11.02, 19.34], [-0.37, 8.21, 19.44], [1.62, 5.88, 19.51], [-1.35, 13.54, 19.83], [-0.0, 14.75, 20.12], [-0.0, 9.63, 20.54], [2.97, 5.53, 20.7], [-2.97, 10.64, 21.12], [-4.32, 9.43, 21.41], [-1.35, 9.98, 21.73], [2.6, 4.1, 21.8], [0.26, 6.92, 21.9], [3.23, 6.89, 21.92], [1.76, 7.87, 22.37], [4.73, 6.84, 23.01], [-1.19, 9.98, 23.57], [3.0, 4.35, 23.6], [-1.33, 13.45, 23.91], [-2.71, 10.83, 24.16], [-4.13, 8.23, 24.12], [-1.13, 8.23, 24.16], [0.31, 2.67, 24.0], [1.64, 5.17, 24.56], [0.0, 12.59, 24.92], [-4.21, 9.96, 24.74], [1.81, 6.8, 25.36], [4.81, 7.87, 25.99], [0.35, 6.99, 26.58], [3.18, 7.18, 26.47], [-0.37, 12.28, 26.64], [-4.46, 9.9, 26.55], [-1.46, 9.45, 26.86], [-0.12, 10.64, 27.32], [-3.13, 8.97, 27.62], [-0.08, 0.8, 6.97], [2.75, 10.67, 7.67], [1.71, 9.27, 7.12], [4.51, 9.94, 7.6], [2.25, 12.29, 7.33], [0.11, 15.49, 7.55], [-2.79, 6.63, 7.94], [-4.12, 7.74, 8.21], [-1.19, 6.83, 8.78], [4.68, 9.91, 9.52], [-3.12, 4.95, 8.79], [-1.34, 5.16, 9.5], [3.07, 10.74, 9.62], [-4.24, 8.21, 9.99], [-1.21, 8.18, 10.02], [0.21, 10.81, 10.02], [1.56, 13.49, 10.17], [-0.03, 4.37, 10.5], [1.73, 9.93, 10.57], [-4.18, 6.82, 11.15], [-1.2, 7.85, 11.8], [0.26, 15.09, 12.21], [-2.71, 6.92, 12.23], [-0.37, 4.1, 12.33], [1.62, 9.98, 12.4], [4.58, 9.43, 12.72], [-0.0, 2.44, 13.01], [-0.0, 5.53, 13.43], [2.97, 9.63, 13.59], [-2.97, 6.54, 14.02], [1.62, 13.54, 14.31], [-1.35, 5.88, 14.62], [-3.34, 8.21, 14.7], [0.26, 11.02, 14.79], [3.23, 10.99, 14.81], [1.76, 11.97, 15.27], [-1.21, 2.71, 15.87], [-1.21, 5.83, 16.46], [2.97, 8.45, 16.48], [4.58, 9.31, 16.75], [-2.71, 6.72, 17.05], [1.77, 12.31, 17.07], [-1.2, 4.1, 17.07], [0.26, 14.92, 17.08], [1.62, 9.31, 17.38], [-0.0, 0.25, 17.65], [-4.17, 5.83, 17.68], [1.76, 10.92, 18.26], [-1.21, 3.77, 18.87], [0.26, 10.99, 19.32], [3.23, 11.02, 19.34], [5.56, 8.21, 19.44], [1.62, 14.09, 19.51], [-1.35, 5.33, 19.83], [-0.0, 6.54, 20.12], [-0.0, 1.42, 20.54], [-2.97, 5.53, 20.7], [2.97, 10.64, 21.12], [1.62, 9.43, 21.41], [4.58, 9.98, 21.73], [2.6, 12.31, 21.8], [0.26, 15.12, 21.9], [-2.71, 6.89, 21.92], [-4.17, 7.88, 22.35], [-1.21, 6.84, 22.99], [-1.2, 1.75, 23.55], [-2.98, 4.34, 23.57], [-1.39, 5.28, 24.03], [3.23, 10.82, 24.18], [1.75, 8.2, 24.15], [4.77, 8.26, 24.17], [0.29, 10.91, 24.11], [1.77, 13.34, 24.75], [0.02, 4.29, 24.8], [1.7, 9.94, 24.75], [-4.22, 6.93, 25.39], [-1.16, 7.93, 25.96], [0.24, 15.03, 26.37], [-2.75, 7.11, 26.54], [-0.64, 3.99, 26.47], [1.52, 9.93, 26.59], [4.5, 9.26, 27.27], [-0.09, 2.48, 27.31], [2.61, 8.71, 27.44], [-3.19, 8.87, 49.12], [3.87, 7.14, 48.74], [-1.33, 2.89, 48.77], [-4.37, 6.76, 48.72], [-2.62, 5.01, 48.83], [3.07, 4.91, 48.89], [1.66, 11.49, 48.31], [-1.48, 7.27, 48.41], [-2.01, 10.88, 48.56], [2.86, 9.33, 48.64], [1.47, 4.91, 47.02], [-4.37, 9.19, 46.93], [-0.14, 15.38, 46.93], [1.22, 8.9, 46.74], [-0.16, 11.02, 46.7], [-0.06, 2.92, 46.62], [-1.43, 13.23, 46.72], [-0.09, 6.84, 46.41], [-1.72, 4.84, 46.4], [4.3, 9.17, 46.39], [2.9, 4.79, 44.73], [1.46, 11.31, 44.67], [-4.87, 6.93, 44.69], [-1.67, 10.84, 44.6], [-3.39, 9.05, 44.53], [2.63, 9.06, 44.52], [-1.65, 7.29, 44.4], [1.14, 3.0, 44.36], [1.51, 6.79, 44.37], [-3.08, 5.13, 44.31], [4.3, 8.99, 42.67], [-1.75, 13.29, 42.62], [-0.13, 11.28, 42.61], [-1.36, 4.81, 42.44], [-0.1, 15.21, 42.39], [-0.1, 7.0, 42.39], [1.16, 9.19, 42.35], [-0.07, 2.72, 42.17], [-4.38, 8.92, 42.17], [1.44, 13.22, 42.12], [2.86, 8.88, 40.47], [-1.68, 7.21, 40.4], [-1.3, 11.03, 40.4], [1.44, 6.72, 40.36], [3.17, 4.95, 40.26], [-2.81, 4.95, 40.26], [1.45, 3.17, 40.15], [4.63, 7.07, 40.12], [-1.68, 2.68, 40.12], [-3.07, 9.23, 40.04], [1.44, 13.1, 38.4], [1.56, 9.19, 38.34], [-0.06, 7.17, 38.34], [-4.77, 8.92, 38.16], [-0.1, 2.9, 38.12], [-0.1, 11.11, 38.12], [-1.36, 5.08, 38.07], [-0.13, 15.04, 37.9], [-1.75, 13.02, 37.89], [-1.63, 9.12, 37.84], [-3.06, 4.78, 36.2], [1.49, 3.11, 36.12], [1.11, 6.93, 36.12], [-1.64, 2.63, 36.08], [2.57, 9.06, 35.98], [-3.32, 9.06, 35.98], [4.3, 7.28, 35.88], [1.1, 11.18, 35.84], [-4.45, 6.79, 35.84], [2.88, 5.13, 35.76], [-1.56, 9.1, 34.15], [-1.78, 5.07, 34.05], [-0.17, 3.05, 34.04], [-1.4, 13.01, 33.84], [-0.06, 7.06, 33.84], [-0.13, 15.21, 33.88], [-4.79, 9.18, 33.83], [0.04, 11.0, 33.5], [1.65, 8.96, 33.56], [1.39, 4.99, 33.58], [-3.01, 8.89, 32.05], [4.3, 7.06, 31.74], [-1.19, 2.94, 31.68], [-4.45, 6.61, 31.98], [-2.62, 4.98, 31.63], [2.97, 4.96, 31.7], [1.58, 11.47, 31.45], [-1.38, 7.05, 31.73], [-1.77, 10.98, 31.44], [2.99, 9.22, 31.35], [1.73, 4.91, 29.57], [-4.24, 8.9, 29.94], [0.1, 15.16, 29.93], [1.0, 8.96, 29.86], [-0.1, 11.12, 29.55], [0.35, 2.82, 29.54], [-0.14, 13.77, 27.92], [0.81, 7.01, 28.24], [-2.3, 5.08, 26.33], [4.71, 8.94, 29.38]], "largest_force_eV_per_A": 0.067}, "notes_on_the_results": {"warnings": ["Alone, the slab of Ge₃N₄ has states deep in its gap, as a face that isn't fully reconstructed does. Its bare levels, the dipole and the work may therefore be far from a real surface's, and so may the line-up where the crystals hardly bond.", "The joined cell has rearranged, moving an atom of Mg in Mg₃P₂ by 3.1 Å, and another search could end elsewhere.", "The crystals have begun to react or mix, and the values include that. These atoms have lost at least half of their shortest bonds to their own crystal, and are bonded to the other: 1 P of Mg₃P₂ (from Mg to N) and 1 Mg of Mg₃P₂ (from P to N)."]}, "run_times": ["structure search with the learned potential PET-MAD and D3 (268 atoms): 935 s on 16 vCPUs (AMD EPYC).", "r²SCAN+rVV10 potentials and edges of a bulk crystal in our DFT code, 2 runs (28 to 40 atoms): 16 to 26 s each on 16 vCPUs (AMD EPYC, Intel Xeon).", "HSE06 band edges of a bulk crystal in our DFT code (28 atoms): 16 s on 60 vCPUs (AMD EPYC).", "HSE06 band edges of a bulk crystal in our DFT code (40 atoms): 53 s on 16 vCPUs (Intel Xeon).", "r²SCAN+rVV10 relaxation of a slab in our DFT code, 5 runs (100 to 268 atoms): 66 to 2,361 s each on 16 vCPUs (Intel Xeon).", "r²SCAN+rVV10 single point of a slab in our DFT code, 5 runs (100 to 268 atoms): 30 to 579 s each on 16 vCPUs (AMD EPYC, Intel Xeon)."]}